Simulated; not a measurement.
{"material": "I4₁/a HfGeO₄(112) on Fm-3m PbSe(110)", "family": "junctions of semiconductors and insulators", "design": {"substrate": "PbSe", "film": "HfGeO4", "fit": 1}, "method": "One abrupt interface between two stoichiometric slabs in vacuum, at 0 K, with the film strained to the substrate. Indices are on the axes of each space group's standard setting. Each crystal was relaxed beforehand in r²SCAN+rVV10 in VASP. The learned potential PET-MAD ranked its faces and endings, and with D3 chose the arrangement, and but for magnetic metals and some other magnets set the film's thinning and inner displacements and each slab's far face, which DFT holds as they are. r²SCAN+rVV10 in our DFT code (PAW, 480 eV, dipole correction) relaxed up to 6 Å on each side of the interface, and the same atoms of each slab alone, for up to three pairs of endings. The values are those of the pair with the highest work of separation less the cost of its two cuts, which is the potential's less what the bare slabs gain in DFT. Band edges are those of the unstrained bulk crystals in HSE06, plus any spin–orbit shift, lined up by the atoms' potentials in each slab's middle, and followed to the interface along any field there. The spin–orbit shifts of PbSe are HSE06's own, on that build. They're how far the whole zone's edges move, against the mean potential, when the coupling is turned on. The spin–orbit shifts of HfGeO₄ are from r²SCAN in VASP.", "check_against_measurements": {"summary": "The valence offsets were compared with published measurements on 103 pairs, whatever face was measured, and the conduction offsets on 40, many of them derived from measured gaps. They were 0.91 and 0.93 eV off (root mean square). Half of the valence offsets were within 0.38 eV, but 19 missed by over 1 eV, and the worst by 3.9 eV. Sorted afterwards, those with a face that is said to be made neutral by a partly filled plane, or with a warning of a field, did no better than predicting no change, and those with a gap of over 6 eV were about 1.2 eV off. The work and the dipole are unchecked. About a fifth of the library was added after this comparison: most of its magnets, ordered alloys and semimetals, every crystal of over 24 atoms, and those with Pr, Nd or a noble gas.", "properties": {"valence offset": {"bar": "missed, with a mean error in a change of 0.92 eV, against a bar of 0.35 and 1.76 for predicting no change", "least_change_taken_as_resolved": "0.95 eV"}, "conduction offset": {"bar": "missed, with a mean error in a change of 0.70 eV, against a bar of 0.35 and 1.42 for predicting no change", "least_change_taken_as_resolved": "0.95 eV"}}}, "known_limit": "Our DFT code often warns that a k-mesh, which is shifted off Γ, lacks the crystal's symmetry. For 107 bulk crystals with that warning, the HSE06 gaps were within 0.1 eV of VASP's. Its effect on the slabs is untested.", "warnings": ["Nothing tests how far the two crystals would react in time, or whether this interface could be grown. Other faces, endings or oxygen contents can give very different values."], "caution": "Some of these results are doubtful; see the notes after them.", "substrate": {"formula": "PbSe", "space_group": "Fm-3m", "lattice_lengths_A": [6.145, 6.145, 6.145], "face": "(110)", "cells_in_the_ending": 1, "outer_planes_before_relaxing": "PbSe, PbSe at 2.2 Å", "on_the_relaxed_bare_face": "each element's outermost atom lies at a depth of 0.0 Å for Se and 0.0 Å for Pb", "hse06_gap_eV": 0.15, "r2scan_rvv10_gap_without_spin_orbit_coupling_eV": 0.57, "spin_orbit_coupling_included": true, "bare_ionisation_energy_eV": 4.62, "bare_electron_affinity_eV": 4.46}, "film": {"formula": "HfGeO4", "space_group": "I4_1/a", "lattice_lengths_A": [4.846, 4.846, 10.453], "face": "(112)", "cells_in_the_ending": 1, "outer_planes_before_relaxing": "O, O₂ at 0.4 Å, Hf₂Ge₂O at 1.1 Å, O at 1.3 Å", "on_the_relaxed_bare_face": "each element's outermost atom lies at a depth of 0.0 Å for O, 1.0 Å for Hf and 1.1 Å for Ge", "note": "The lattice lengths are the unstrained crystal's, and the bare levels the strained film's.", "hse06_gap_eV": 6.2, "r2scan_rvv10_gap_without_spin_orbit_coupling_eV": 5.04, "spin_orbit_coupling_included": true, "bare_ionisation_energy_eV": 8.81, "bare_electron_affinity_eV": 2.6}, "fit": "2 cells of HfGeO₄(112) on 3 of PbSe(110), with [11-1] along [001], in 80.1 Å² and 234 atoms; the film is strained by −1.7% and −4.9% in the plane and +3.4% along its normal", "values": {"valence_offset_eV": -2.96, "conduction_offset_eV": 3.09, "work_of_separation_J_per_m2": 0.88, "shortest_distance_across_A": 2.33, "interface_dipole_eV": 1.23, "alignment": "straddling (type I), with the lower conduction edge in PbSe and the higher valence edge in PbSe"}, "standard_errors": {}, "definitions": {"valence_offset_eV": "The film's valence edge less the substrate's.", "conduction_offset_eV": "The film's conduction edge less the substrate's.", "work_of_separation_J_per_m2": "The energy to part the interface into two relaxed slabs, with the film still strained.", "shortest_distance_across_A": "The shortest distance between an atom of the substrate and one of the film.", "interface_dipole_eV": "How far joining raises the film's levels against the substrate's, from where a common vacuum level puts them."}, "search": ["the learned potential PET-MAD, with D3's dispersion, relaxed 32 placings, and has a work of separation of 0.83 J/m² for this one", "PbSe ends, before relaxing and in one cell of its face, in PbSe, PbSe at 2.2 Å", "HfGeO₄ ends, before relaxing and in one cell of its face, in O, O₂ at 0.4 Å, Hf₂Ge₂O at 1.1 Å, O at 1.3 Å"], "other_endings": [], "bonding": "shortest distance across 2.33 Å (O–Pb, the film's atom first); contacts within 1.17 times their covalent radii and 0.7 Å of both atoms' shortest: O–Pb 2.5 per nm² at 2.33–2.45 Å, Ge–Se 2.5 per nm² at 2.48 Å, Hf–Se 1.2 per nm² at 3.21 Å", "structure": {"cell_A": [[0.0, 6.145, 0.0], [-13.036, 0.0, 0.0], [0.0, 0.0, 57.6]], "symbols": "Pb Se Pb Se Pb Se Pb Se Pb Se Pb Se Pb Se Pb Se Pb Se Pb Se Pb Se Pb Se Pb Se Pb Se Pb Se Pb Se Pb Se Pb Se Pb Se Pb Se Pb Se Pb Se Pb Se Pb Se Pb Se Pb Se Pb Se Pb Se Pb Se Pb Se Pb Se Pb Se Pb Se O O O O Hf Hf Ge Ge O O O O O O O O Hf Hf Ge Ge O O O O O O O O Hf Hf Ge Ge O O O O O O O O Hf Hf Ge Ge O O O O O O O O Hf Hf Ge Ge O O O O O O O O Hf Hf Ge Ge O O O O O O O O Hf Hf Ge Ge O O O O O O O O Hf Hf Ge Ge O O O O O O O O Hf Hf Ge Ge O O O O O O O O Hf Hf Ge Ge O O O O O O O O Hf Hf Ge Ge O O O O O O O O Hf Hf Ge Ge O O O O O O O O Hf Hf Ge Ge O O O O O O O O Hf Hf Ge Ge O O O O", "substrate_atoms": 66, "positions_from_the_learned_potential_A": [[-8.69, 0.2, 7.06], [-8.69, 2.99, 7.02], [-6.52, 3.08, 8.96], [-6.52, 6.14, 8.99], [-8.69, 0.03, 11.37], [-8.69, 3.04, 11.37], [-6.52, 3.07, 13.45], [-6.52, 0.0, 13.45], [-8.69, 0.0, 15.63], [-8.69, 3.07, 15.63], [-6.52, 3.07, 17.8], [-6.52, 0.0, 17.8], [-8.69, 0.0, 19.97], [-8.69, 3.07, 19.97], [-6.52, 3.07, 22.14], [-6.52, 0.0, 22.14], [-8.7, 6.09, 24.4], [-8.66, 3.03, 24.26], [-6.58, 2.97, 26.73], [-6.54, 6.04, 26.61], [-8.8, 0.22, 28.77], [-8.69, 3.06, 28.54], [-4.34, 0.2, 7.06], [-4.35, 2.99, 7.02], [-2.18, 3.08, 8.96], [-2.17, 6.14, 8.99], [-4.34, 0.03, 11.37], [-4.34, 3.04, 11.37], [-2.17, 3.07, 13.45], [-2.17, 0.0, 13.45], [-4.35, 0.0, 15.63], [-4.35, 3.07, 15.63], [-2.17, 3.07, 17.8], [-2.17, 0.0, 17.8], [-4.35, 0.0, 19.97], [-4.35, 3.07, 19.97], [-2.17, 3.07, 22.14], [-2.17, 0.0, 22.14], [-4.39, 0.02, 24.36], [-4.22, 3.13, 24.36], [-2.16, 3.08, 26.38], [-2.18, 0.22, 26.47], [-4.37, 6.04, 28.66], [-4.83, 2.64, 29.1], [-13.03, 0.2, 7.06], [-0.0, 2.99, 7.02], [-10.87, 3.08, 8.96], [-10.86, 6.14, 8.99], [-13.03, 0.03, 11.37], [-13.03, 3.04, 11.37], [-10.86, 3.07, 13.45], [-10.86, 0.0, 13.45], [0.0, 0.0, 15.63], [0.0, 3.07, 15.63], [-10.86, 3.07, 17.8], [-10.86, 0.0, 17.8], [0.0, 0.0, 19.97], [0.0, 3.07, 19.97], [-10.86, 3.07, 22.14], [-10.86, 0.0, 22.14], [-13.01, 0.03, 24.35], [-0.11, 3.11, 24.34], [-10.73, 2.99, 26.61], [-10.89, 6.05, 26.36], [-0.02, 6.1, 28.66], [-12.32, 2.59, 29.04], [-8.32, 1.81, 50.58], [-12.09, 1.53, 50.23], [-10.75, 3.78, 50.32], [-0.56, 4.32, 49.96], [-8.94, 3.37, 49.53], [-0.86, 0.41, 49.46], [-12.19, 3.31, 49.5], [-10.7, 0.54, 49.44], [-9.27, 5.67, 49.66], [-12.0, 5.86, 48.64], [-10.04, 1.85, 48.5], [-7.38, 2.18, 48.34], [-11.86, 3.52, 47.71], [-9.14, 3.76, 47.37], [-7.55, 5.85, 47.39], [-10.31, 0.04, 46.7], [-12.17, 5.31, 46.56], [-10.48, 2.22, 46.5], [-8.88, 5.23, 46.42], [-0.71, 2.32, 46.6], [-12.35, 1.32, 46.3], [-8.63, 1.72, 45.73], [-0.43, 3.82, 45.7], [-10.74, 4.0, 45.38], [-8.56, 5.45, 44.7], [-12.37, 5.63, 44.39], [-10.67, 1.58, 44.35], [-0.46, 1.92, 43.77], [-8.83, 1.06, 43.55], [-0.67, 4.09, 43.57], [-12.06, 0.97, 43.48], [-10.48, 4.18, 43.64], [-9.05, 3.22, 43.35], [-11.87, 3.57, 42.77], [-10.18, 5.66, 42.73], [-7.47, 5.84, 42.42], [-11.82, 1.15, 41.73], [-9.11, 1.33, 41.43], [-7.41, 3.43, 41.39], [-10.24, 3.77, 40.81], [-12.09, 2.91, 40.59], [-10.45, 5.93, 40.61], [-8.8, 2.82, 40.52], [-0.71, 6.02, 40.68], [-12.31, 5.07, 40.39], [-8.62, 5.42, 39.81], [-0.4, 1.37, 39.77], [-10.73, 1.55, 39.46], [-8.56, 3.0, 38.77], [-12.37, 3.18, 38.46], [-10.67, 5.27, 38.43], [-0.46, 5.62, 37.85], [-8.83, 4.76, 37.63], [-0.67, 1.63, 37.64], [-12.06, 4.67, 37.56], [-10.48, 1.73, 37.71], [-9.05, 0.77, 37.42], [-11.87, 1.12, 36.84], [-10.18, 3.21, 36.81], [-7.47, 3.39, 36.5], [-11.78, 4.86, 35.81], [-9.08, 5.02, 35.48], [-7.41, 1.0, 35.46], [-10.2, 1.38, 34.86], [-12.06, 0.49, 34.67], [-10.42, 3.51, 34.65], [-8.79, 0.38, 34.61], [-0.66, 3.56, 34.77], [-12.26, 2.64, 34.47], [-8.55, 3.04, 33.78], [-0.35, 5.07, 33.91], [-10.69, 5.27, 33.48], [-8.56, 0.56, 32.87], [-12.35, 0.81, 32.57], [-10.62, 2.93, 32.36], [-0.37, 3.18, 31.83], [-8.71, 2.3, 31.72], [-0.6, 5.36, 31.85], [-11.94, 2.17, 31.46], [-10.43, 5.48, 31.72], [-8.96, 4.57, 31.27], [-11.88, 5.03, 30.81], [-10.24, 0.93, 30.89], [-7.53, 0.82, 30.57], [-1.81, 1.81, 50.58], [-5.57, 1.53, 50.23], [-4.23, 3.78, 50.32], [-7.08, 4.32, 49.96], [-2.42, 3.37, 49.53], [-7.38, 0.41, 49.46], [-5.67, 3.31, 49.5], [-4.18, 0.54, 49.44], [-2.75, 5.67, 49.66], [-5.48, 5.86, 48.64], [-3.52, 1.85, 48.5], [-0.86, 2.18, 48.34], [-5.34, 3.52, 47.71], [-2.62, 3.76, 47.37], [-1.03, 5.85, 47.39], [-3.79, 0.04, 46.7], [-5.65, 5.31, 46.56], [-3.96, 2.22, 46.5], [-2.37, 5.23, 46.42], [-7.23, 2.32, 46.6], [-5.83, 1.32, 46.3], [-2.11, 1.72, 45.73], [-6.95, 3.82, 45.7], [-4.22, 4.0, 45.38], [-2.04, 5.45, 44.7], [-5.85, 5.63, 44.39], [-4.15, 1.58, 44.35], [-6.98, 1.92, 43.77], [-2.32, 1.06, 43.55], [-7.19, 4.09, 43.57], [-5.54, 0.97, 43.48], [-3.97, 4.18, 43.64], [-2.53, 3.22, 43.35], [-5.36, 3.57, 42.77], [-3.66, 5.66, 42.73], [-0.95, 5.84, 42.42], [-5.3, 1.15, 41.73], [-2.59, 1.33, 41.43], [-0.89, 3.43, 41.39], [-3.72, 3.77, 40.81], [-5.58, 2.91, 40.59], [-3.93, 5.93, 40.61], [-2.28, 2.82, 40.52], [-7.23, 6.02, 40.68], [-5.79, 5.07, 40.39], [-2.1, 5.42, 39.81], [-6.92, 1.37, 39.77], [-4.21, 1.55, 39.46], [-2.04, 3.0, 38.77], [-5.85, 3.18, 38.46], [-4.15, 5.27, 38.43], [-6.98, 5.62, 37.85], [-2.32, 4.76, 37.63], [-7.19, 1.63, 37.64], [-5.54, 4.67, 37.56], [-3.97, 1.73, 37.71], [-2.53, 0.77, 37.42], [-5.36, 1.12, 36.84], [-3.66, 3.21, 36.81], [-0.95, 3.39, 36.5], [-5.28, 4.86, 35.81], [-2.58, 5.02, 35.51], [-0.87, 1.0, 35.47], [-3.7, 1.37, 34.87], [-5.56, 0.5, 34.67], [-3.92, 3.51, 34.68], [-2.28, 0.39, 34.68], [-7.19, 3.59, 34.77], [-5.76, 2.65, 34.47], [-2.04, 3.02, 33.83], [-6.9, 5.09, 33.87], [-4.19, 5.26, 33.52], [-2.01, 0.51, 32.95], [-5.9, 0.85, 32.6], [-4.1, 2.93, 32.42], [-6.86, 3.21, 31.69], [-2.2, 2.23, 31.8], [-7.09, 5.39, 31.8], [-5.39, 2.15, 31.48], [-3.87, 5.36, 31.78], [-2.43, 4.46, 31.26], [-5.31, 5.03, 30.82], [-3.74, 0.86, 31.06], [-1.14, 0.76, 30.62]], "relaxed_positions_A": [[-8.69, 0.2, 7.06], [-8.69, 2.99, 7.02], [-6.52, 3.08, 8.96], [-6.52, 6.14, 8.99], [-8.69, 0.03, 11.37], [-8.69, 3.04, 11.37], [-6.52, 3.07, 13.45], [-6.52, 0.0, 13.45], [-8.69, 0.0, 15.63], [-8.69, 3.07, 15.63], [-6.52, 3.07, 17.8], [-6.52, 0.0, 17.8], [-8.69, 0.0, 19.97], [-8.69, 3.07, 19.97], [-6.52, 3.07, 22.14], [-6.52, 0.0, 22.14], [-8.71, 6.1, 24.35], [-8.66, 3.02, 24.31], [-6.59, 3.0, 26.71], [-6.53, 6.06, 26.59], [-8.78, 0.21, 28.69], [-8.7, 3.07, 28.58], [-4.34, 0.2, 7.06], [-4.35, 2.99, 7.02], [-2.18, 3.08, 8.96], [-2.17, 6.14, 8.99], [-4.34, 0.03, 11.37], [-4.34, 3.04, 11.37], [-2.17, 3.07, 13.45], [-2.17, 0.0, 13.45], [-4.35, 0.0, 15.63], [-4.35, 3.07, 15.63], [-2.17, 3.07, 17.8], [-2.17, 0.0, 17.8], [-4.35, 0.0, 19.97], [-4.35, 3.07, 19.97], [-2.17, 3.07, 22.14], [-2.17, 0.0, 22.14], [-4.36, 0.01, 24.29], [-4.25, 3.13, 24.37], [-2.15, 3.09, 26.35], [-2.17, 0.2, 26.46], [-4.35, 6.02, 28.62], [-4.81, 2.61, 29.09], [-13.03, 0.2, 7.06], [-0.0, 2.99, 7.02], [-10.87, 3.08, 8.96], [-10.86, 6.14, 8.99], [-13.03, 0.03, 11.37], [-13.03, 3.04, 11.37], [-10.86, 3.07, 13.45], [-10.86, 0.0, 13.45], [0.0, 0.0, 15.63], [0.0, 3.07, 15.63], [-10.86, 3.07, 17.8], [-10.86, 0.0, 17.8], [0.0, 0.0, 19.97], [0.0, 3.07, 19.97], [-10.86, 3.07, 22.14], [-10.86, 0.0, 22.14], [-13.01, 0.02, 24.3], [-0.1, 3.12, 24.35], [-10.74, 3.04, 26.6], [-10.9, 6.1, 26.35], [-0.03, 6.08, 28.61], [-12.36, 2.58, 29.04], [-8.32, 1.81, 50.57], [-12.09, 1.54, 50.22], [-10.75, 3.79, 50.32], [-0.56, 4.33, 49.95], [-8.94, 3.38, 49.52], [-0.86, 0.42, 49.45], [-12.19, 3.31, 49.49], [-10.7, 0.54, 49.43], [-9.27, 5.67, 49.66], [-12.0, 5.86, 48.63], [-10.04, 1.85, 48.49], [-7.38, 2.19, 48.34], [-11.86, 3.52, 47.7], [-9.14, 3.76, 47.36], [-7.55, 5.86, 47.38], [-10.31, 0.05, 46.7], [-12.17, 5.32, 46.56], [-10.48, 2.22, 46.49], [-8.88, 5.23, 46.42], [-0.71, 2.32, 46.59], [-12.35, 1.32, 46.3], [-8.63, 1.73, 45.73], [-0.43, 3.82, 45.7], [-10.74, 4.0, 45.38], [-8.56, 5.45, 44.69], [-12.37, 5.64, 44.38], [-10.67, 1.58, 44.35], [-0.46, 1.93, 43.77], [-8.84, 1.07, 43.55], [-0.67, 4.09, 43.56], [-12.06, 0.98, 43.48], [-10.48, 4.18, 43.63], [-9.05, 3.23, 43.34], [-11.87, 3.58, 42.76], [-10.18, 5.67, 42.73], [-7.47, 5.85, 42.42], [-11.82, 1.16, 41.73], [-9.11, 1.34, 41.42], [-7.41, 3.43, 41.38], [-10.24, 3.77, 40.8], [-12.09, 2.92, 40.58], [-10.45, 5.94, 40.6], [-8.8, 2.83, 40.51], [-0.71, 6.03, 40.67], [-12.31, 5.08, 40.38], [-8.62, 5.42, 39.8], [-0.4, 1.37, 39.76], [-10.73, 1.55, 39.45], [-8.56, 3.0, 38.77], [-12.37, 3.19, 38.46], [-10.67, 5.28, 38.42], [-0.46, 5.62, 37.84], [-8.84, 4.76, 37.62], [-0.67, 1.64, 37.64], [-12.06, 4.67, 37.55], [-10.48, 1.73, 37.71], [-9.05, 0.78, 37.42], [-11.87, 1.12, 36.84], [-10.18, 3.22, 36.8], [-7.47, 3.4, 36.49], [-11.78, 4.86, 35.81], [-9.08, 5.02, 35.48], [-7.4, 1.0, 35.46], [-10.2, 1.37, 34.86], [-12.06, 0.49, 34.65], [-10.42, 3.51, 34.62], [-8.79, 0.38, 34.6], [-0.66, 3.56, 34.76], [-12.25, 2.63, 34.47], [-8.55, 3.02, 33.79], [-0.36, 5.07, 33.9], [-10.68, 5.27, 33.47], [-8.56, 0.55, 32.87], [-12.36, 0.8, 32.57], [-10.61, 2.91, 32.37], [-0.36, 3.16, 31.84], [-8.7, 2.29, 31.7], [-0.59, 5.34, 31.83], [-11.93, 2.15, 31.44], [-10.43, 5.47, 31.7], [-8.96, 4.55, 31.29], [-11.87, 5.0, 30.82], [-10.25, 0.93, 30.9], [-7.54, 0.81, 30.57], [-1.81, 1.81, 50.57], [-5.57, 1.54, 50.22], [-4.23, 3.79, 50.32], [-7.08, 4.33, 49.95], [-2.42, 3.38, 49.52], [-7.38, 0.42, 49.45], [-5.67, 3.31, 49.49], [-4.18, 0.54, 49.43], [-2.75, 5.67, 49.66], [-5.48, 5.86, 48.63], [-3.52, 1.85, 48.49], [-0.86, 2.19, 48.34], [-5.34, 3.52, 47.7], [-2.62, 3.76, 47.36], [-1.03, 5.86, 47.38], [-3.79, 0.05, 46.7], [-5.65, 5.32, 46.56], [-3.97, 2.22, 46.49], [-2.37, 5.23, 46.42], [-7.23, 2.32, 46.59], [-5.83, 1.32, 46.3], [-2.11, 1.73, 45.73], [-6.95, 3.82, 45.7], [-4.22, 4.0, 45.38], [-2.04, 5.45, 44.69], [-5.85, 5.64, 44.38], [-4.15, 1.58, 44.35], [-6.98, 1.93, 43.77], [-2.32, 1.07, 43.55], [-7.19, 4.09, 43.56], [-5.54, 0.98, 43.48], [-3.97, 4.18, 43.63], [-2.53, 3.23, 43.34], [-5.36, 3.58, 42.76], [-3.66, 5.67, 42.73], [-0.95, 5.85, 42.42], [-5.3, 1.16, 41.73], [-2.6, 1.34, 41.42], [-0.89, 3.43, 41.38], [-3.72, 3.77, 40.8], [-5.58, 2.92, 40.58], [-3.93, 5.94, 40.6], [-2.28, 2.83, 40.51], [-7.23, 6.03, 40.67], [-5.79, 5.08, 40.38], [-2.1, 5.42, 39.8], [-6.92, 1.37, 39.76], [-4.21, 1.55, 39.45], [-2.04, 3.0, 38.77], [-5.85, 3.19, 38.46], [-4.15, 5.28, 38.42], [-6.98, 5.62, 37.84], [-2.32, 4.76, 37.62], [-7.19, 1.64, 37.64], [-5.54, 4.67, 37.55], [-3.97, 1.73, 37.71], [-2.53, 0.78, 37.42], [-5.36, 1.12, 36.84], [-3.66, 3.22, 36.8], [-0.95, 3.4, 36.49], [-5.28, 4.86, 35.8], [-2.58, 5.02, 35.51], [-0.87, 1.0, 35.48], [-3.7, 1.37, 34.88], [-5.56, 0.5, 34.65], [-3.92, 3.51, 34.65], [-2.28, 0.39, 34.67], [-7.19, 3.59, 34.76], [-5.76, 2.65, 34.48], [-2.04, 3.0, 33.84], [-6.9, 5.09, 33.87], [-4.18, 5.26, 33.51], [-2.0, 0.5, 32.95], [-5.9, 0.83, 32.6], [-4.1, 2.92, 32.43], [-6.84, 3.18, 31.7], [-2.19, 2.21, 31.79], [-7.09, 5.38, 31.79], [-5.37, 2.13, 31.45], [-3.88, 5.34, 31.76], [-2.43, 4.44, 31.27], [-5.32, 5.01, 30.81], [-3.74, 0.85, 31.09], [-1.15, 0.75, 30.62]], "largest_force_eV_per_A": 0.079}, "notes_on_the_results": {"warnings": ["Spin–orbit coupling may close or invert PbSe's gap, so its edges may be out by a few tenths of an eV.", "In the slab of HfGeO₄, the elements' potentials have shifted from the bulk's by amounts that differ by 0.31 eV, and their mean places its edges.", "The comparison with measurements had no search of the whole zone, and took every spin–orbit shift from r²SCAN, so it doesn't test how the edges of PbSe and HfGeO₄ are found here."]}, "run_times": ["structure search with the learned potential PET-MAD and D3 (234 atoms): 802 s on 16 vCPUs (AMD EPYC).", "r²SCAN+rVV10 potentials and edges of a bulk crystal in our DFT code, 2 runs (2 to 12 atoms): 4 to 6 s each on 16 vCPUs (AMD EPYC).", "HSE06 band edges of a bulk crystal in our DFT code, 2 runs (2 to 12 atoms): 6 to 11 s each on 16 vCPUs (AMD EPYC).", "r²SCAN+rVV10 relaxation of a slab in our DFT code, 3 runs (66 to 234 atoms): 53 to 1,790 s each on 16 vCPUs (AMD EPYC).", "r²SCAN+rVV10 single point of a slab in our DFT code, 3 runs (66 to 234 atoms): 122 to 608 s each on 16 vCPUs (Intel Xeon).", "HSE06 band edges of PbSe, at listed points and over the zone, in our DFT code (2 atoms): 9 s on 16 vCPUs (Intel Xeon).", "HSE06 band edges of PbSe over the zone, without and with spin–orbit coupling, each started from r²SCAN, in our DFT code (2 atoms): 41 s on 16 vCPUs (Intel Xeon).", "HSE06 band edges of HfGeO₄, at listed points and over the zone, in our DFT code (12 atoms): 15 s on 16 vCPUs (AMD EPYC)."]}